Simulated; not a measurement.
{"material": "Fm-3m HfO₂(111) on R-3m KLaO₂(0001)", "family": "junctions of semiconductors and insulators", "design": {"substrate": "KLaO2", "film": "HfO2 Fm-3m", "fit": 1}, "method": "One abrupt interface between two stoichiometric slabs in vacuum, at 0 K, with the film strained to the substrate. Indices are on the axes of each space group's standard setting. Each crystal was relaxed beforehand in r²SCAN+rVV10 in VASP. The learned potential PET-MAD ranked its faces and endings, and with D3 chose the arrangement, and but for magnetic metals and some other magnets set the film's thinning and inner displacements and each slab's far face, which DFT holds as they are. r²SCAN+rVV10 in our DFT code (PAW, 480 eV, dipole correction) relaxed up to 6 Å on each side of the interface, and the same atoms of each slab alone, for up to three pairs of endings. The values are those of the pair with the highest work of separation less the cost of its two cuts, which is the potential's less what the bare slabs gain in DFT. Band edges are those of the unstrained bulk crystals in HSE06, plus any spin–orbit shift from r²SCAN in VASP, lined up by the atoms' potentials in each slab's middle, and followed to the interface along any field there.", "check_against_measurements": {"summary": "The valence offsets were compared with published measurements on 103 pairs, whatever face was measured, and the conduction offsets on 40, many of them derived from measured gaps. They were 0.91 and 0.93 eV off (root mean square). Half of the valence offsets were within 0.38 eV, but 19 missed by over 1 eV, and the worst by 3.9 eV. Sorted afterwards, those with a face that is said to be made neutral by a partly filled plane, or with a warning of a field, did no better than predicting no change, and those with a gap of over 6 eV were about 1.2 eV off. The work and the dipole are unchecked. About a fifth of the library was added after this comparison: most of its magnets, ordered alloys and semimetals, every crystal of over 24 atoms, and those with Pr, Nd or a noble gas.", "properties": {"valence offset": {"bar": "missed, with a mean error in a change of 0.92 eV, against a bar of 0.35 and 1.76 for predicting no change", "least_change_taken_as_resolved": "0.95 eV"}, "conduction offset": {"bar": "missed, with a mean error in a change of 0.70 eV, against a bar of 0.35 and 1.42 for predicting no change", "least_change_taken_as_resolved": "0.95 eV"}}}, "known_limit": "Our DFT code often warns that a k-mesh, which is shifted off Γ, lacks the crystal's symmetry. For 107 bulk crystals with that warning, the HSE06 gaps were within 0.1 eV of VASP's. Its effect on the slabs is untested.", "warnings": ["Nothing tests how far the two crystals would react in time, or whether this interface could be grown. Other faces, endings or oxygen contents can give very different values."], "caution": "Some of these results are doubtful; see the notes after them.", "substrate": {"formula": "KLaO2", "space_group": "R-3m", "lattice_lengths_A": [3.703, 3.703, 18.497], "face": "(0001)", "cells_in_the_ending": 2, "outer_planes_before_relaxing": "K, O₂ at 1.9 Å", "on_the_relaxed_bare_face": "each element's outermost atom lies at a depth of 0.0 Å for K, 1.5 Å for O and 2.7 Å for La", "hse06_gap_eV": 5.13, "r2scan_rvv10_gap_without_spin_orbit_coupling_eV": 4.18, "spin_orbit_coupling_included": true, "bare_ionisation_energy_eV": 2.52, "bare_electron_affinity_eV": -2.61}, "film": {"formula": "HfO2", "space_group": "Fm-3m", "lattice_lengths_A": [5.038, 5.038, 5.038], "face": "(111)", "cells_in_the_ending": 1, "outer_planes_before_relaxing": "O, Hf at 0.7 Å, O at 1.5 Å, O at 2.9 Å", "on_the_relaxed_bare_face": "each element's outermost atom lies at a depth of 0.0 Å for O and 0.8 Å for Hf", "note": "The lattice lengths are the unstrained crystal's, and the bare levels the strained film's.", "hse06_gap_eV": 5.43, "r2scan_rvv10_gap_without_spin_orbit_coupling_eV": 4.29, "spin_orbit_coupling_included": true, "bare_ionisation_energy_eV": 7.51, "bare_electron_affinity_eV": 2.08}, "fit": "2 cells of HfO₂(111) on 2 of KLaO₂(0001), with [10-1] along [11-20], in 23.8 Å² and 66 atoms; the film is strained by +4.0% and +4.0% in the plane and −4.1% along its normal", "values": {"valence_offset_eV": -4.21, "conduction_offset_eV": -3.91, "work_of_separation_J_per_m2": 0.32, "shortest_distance_across_A": 2.89, "interface_dipole_eV": 0.78, "alignment": "staggered (type II), with the lower conduction edge in HfO₂ and the higher valence edge in KLaO₂"}, "standard_errors": {}, "definitions": {"valence_offset_eV": "The film's valence edge less the substrate's.", "conduction_offset_eV": "The film's conduction edge less the substrate's.", "work_of_separation_J_per_m2": "The energy to part the interface into two relaxed slabs, with the film still strained.", "shortest_distance_across_A": "The shortest distance between an atom of the substrate and one of the film.", "interface_dipole_eV": "How far joining raises the film's levels against the substrate's, from where a common vacuum level puts them."}, "search": ["the learned potential PET-MAD, with D3's dispersion, relaxed 32 placings, and has a work of separation of 0.83 J/m² for this one", "KLaO₂(0001) is made neutral by a partly filled outer plane, and ends, before relaxing and in 2 cells of its face, in K, O₂ at 1.9 Å", "HfO₂ ends, before relaxing and in one cell of its face, in O, Hf at 0.7 Å, O at 1.5 Å, O at 2.9 Å"], "other_endings": [], "bonding": "shortest distance across 2.89 Å (O–K, the film's atom first); contacts within 1.17 times their covalent radii and 0.7 Å of both atoms' shortest: O–K 4.2 per nm² at 2.89 Å", "structure": {"cell_A": [[-1.852, 3.207, 0.0], [-5.555, -3.207, 0.0], [0.0, 0.0, 51.84]], "symbols": "K O O La La O O K K O O La La O O K K O O La La O O K O Hf O O Hf O O Hf O O Hf O O Hf O O Hf O O Hf O O Hf O O Hf O O Hf O O Hf O O Hf O O Hf O O Hf O", "substrate_atoms": 24, "positions_from_the_learned_potential_A": [[-3.87, -0.1, 6.56], [-5.5, -1.03, 8.32], [-1.96, -1.13, 8.12], [-1.85, 1.08, 9.26], [-3.72, -2.14, 9.5], [-3.66, 0.03, 10.64], [-1.91, 3.17, 10.56], [-3.7, 2.14, 12.46], [-5.55, -1.07, 12.46], [-5.55, 1.07, 14.35], [-1.85, 1.07, 14.35], [-7.41, 0.0, 15.55], [-3.7, 0.0, 15.55], [-3.7, 2.14, 16.74], [-5.55, -1.07, 16.74], [-1.85, 1.07, 18.63], [-5.55, 1.07, 18.63], [-3.74, -0.02, 20.37], [-5.51, -3.17, 20.44], [-5.57, -1.07, 21.77], [-3.69, 2.14, 21.57], [-1.91, 1.04, 22.68], [-5.46, 1.12, 22.83], [-3.57, 0.08, 24.58], [-7.32, -0.1, 45.28], [-5.45, 0.97, 44.56], [-5.46, -1.17, 43.89], [-5.46, 0.97, 42.49], [-5.46, -1.16, 41.81], [-7.31, -0.1, 41.15], [-5.46, -1.16, 39.66], [-7.32, -0.1, 39.0], [-5.46, 0.97, 38.34], [-7.31, -0.1, 36.87], [-5.46, 0.97, 36.22], [-5.46, -1.16, 35.56], [-5.46, 0.97, 34.09], [-5.46, -1.16, 33.43], [-7.31, -0.09, 32.77], [-5.42, -1.06, 31.32], [-7.29, -0.17, 30.63], [-3.89, -2.21, 29.76], [-1.97, 2.88, 28.35], [-5.49, 0.93, 27.76], [-5.35, -1.12, 27.15], [-3.61, -0.1, 45.28], [-1.75, 0.97, 44.56], [-3.61, 2.04, 43.89], [-1.76, 0.97, 42.49], [-3.61, 2.05, 41.81], [-3.61, -0.1, 41.15], [-3.61, 2.04, 39.66], [-3.61, -0.1, 39.0], [-1.76, 0.97, 38.34], [-3.61, -0.1, 36.87], [-1.76, 0.97, 36.22], [-3.61, 2.04, 35.56], [-1.76, 0.97, 34.09], [-3.61, 2.04, 33.43], [-3.61, -0.09, 32.77], [-3.7, 1.95, 31.19], [-3.62, -0.19, 30.67], [-1.58, 0.98, 30.0], [-3.59, 0.22, 28.63], [-1.75, 0.79, 27.92], [-2.25, -1.04, 26.82]], "relaxed_positions_A": [[-3.87, -0.1, 6.56], [-5.5, -1.03, 8.32], [-1.96, -1.13, 8.12], [-1.85, 1.08, 9.26], [-3.72, -2.14, 9.5], [-3.66, 0.03, 10.64], [-1.91, 3.17, 10.56], [-3.7, 2.14, 12.46], [-5.55, -1.07, 12.46], [-5.55, 1.07, 14.35], [-1.85, 1.07, 14.35], [-7.41, 0.0, 15.55], [-3.7, 0.0, 15.55], [-3.7, 2.14, 16.74], [-5.55, -1.07, 16.74], [-1.85, 1.07, 18.63], [-5.55, 1.07, 18.63], [-3.77, -0.03, 20.48], [-5.51, -3.17, 20.57], [-5.59, -1.08, 21.86], [-3.71, 2.14, 21.6], [-1.94, 1.03, 22.8], [-5.46, 1.14, 23.01], [-3.55, 0.1, 24.51], [-7.29, -0.1, 45.2], [-5.43, 0.97, 44.48], [-5.44, -1.16, 43.81], [-5.44, 0.97, 42.41], [-5.43, -1.16, 41.73], [-7.29, -0.09, 41.07], [-5.44, -1.16, 39.58], [-7.29, -0.09, 38.92], [-5.44, 0.98, 38.26], [-7.29, -0.09, 36.79], [-5.44, 0.98, 36.13], [-5.44, -1.16, 35.48], [-5.44, 0.98, 34.0], [-5.44, -1.16, 33.35], [-7.29, -0.09, 32.69], [-5.38, -1.03, 31.26], [-7.25, -0.2, 30.5], [-3.86, -2.2, 29.68], [-1.97, 2.85, 28.33], [-5.45, 0.92, 27.66], [-5.35, -1.15, 27.18], [-3.59, -0.1, 45.2], [-1.72, 0.97, 44.48], [-3.58, 2.04, 43.81], [-1.73, 0.97, 42.41], [-3.58, 2.05, 41.73], [-3.58, -0.09, 41.07], [-3.58, 2.04, 39.58], [-3.59, -0.09, 38.92], [-1.73, 0.98, 38.26], [-3.58, -0.09, 36.79], [-1.73, 0.98, 36.13], [-3.59, 2.05, 35.48], [-1.73, 0.98, 34.0], [-3.59, 2.04, 33.35], [-3.59, -0.09, 32.69], [-3.68, 1.95, 31.14], [-3.59, -0.19, 30.57], [-1.55, 0.97, 29.95], [-3.55, 0.27, 28.58], [-1.7, 0.77, 27.81], [-2.24, -1.02, 26.82]], "largest_force_eV_per_A": 0.037}, "notes_on_the_results": {"warnings": ["Alone, the slab of KLaO₂ has states deep in its gap, as a face that isn't fully reconstructed does. Its bare levels, the dipole and the work may therefore be far from a real surface's, and so may the line-up where the crystals hardly bond."]}, "run_times": ["structure search with the learned potential PET-MAD and D3 (66 atoms): 194 s on 16 vCPUs (AMD EPYC).", "r²SCAN+rVV10 potentials and edges of a bulk crystal in our DFT code, 2 runs (3 to 4 atoms): 4 to 7 s each on 16 vCPUs (AMD EPYC, Intel Xeon).", "HSE06 band edges of a bulk crystal in our DFT code, 2 runs (3 to 4 atoms): 6 to 8 s each on 16 vCPUs (AMD EPYC, Intel Xeon).", "r²SCAN+rVV10 relaxation of a slab in our DFT code, 3 runs (24 to 66 atoms): 32 to 765 s each on 16 vCPUs (AMD EPYC, Intel Xeon).", "r²SCAN+rVV10 single point of a slab in our DFT code, 3 runs (24 to 66 atoms): 17 to 262 s each on 16 vCPUs (AMD EPYC, Intel Xeon)."]}